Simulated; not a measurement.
{"formula": "Mg2Cu6As5", "space_group": "I4/mmm", "property": "orbital make-up of the electronic states", "method": {"name": "r²SCAN, with Löwdin's projections of the states", "program": "our DFT code", "known_error": "In our tests on 61 crystals, our DFT code and VASP agreed within 0.05 eV on a centre and 1 point on a share nine times in ten, but another choice of orbitals often changes a share by 10 to 60% of itself, and typically moves a centre by 0.1 eV, or by 0.3 for an early metal's d and 0.7 for a metal's p."}, "notes": ["Our DFT code projects the states on free atoms' orbitals, made orthogonal by Löwdin's method, and our own script averages over energy, so counts and shares are approximate.", "A shell's centre is the mean energy of the middle 80% of its filled states, over all its element's atoms, and its marks are the means around their 10% and 90% points. Its count includes its share of the bonds, so a formally empty shell has one too.", "Energies are from the Fermi level, and states are counted down to −12 eV, or −17 for As 4s and As 4p. A shell may have gaps between its marks, so its centre is a mean and needn't be a level. Weight in a distant band can pull a mark far out, and the centre too.", "Densities of states are of both spins, and are converged to about 5%, except beside narrow peaks and in dips. Those at the Fermi level are averaged over about 0.1 eV, so beside a steep edge they take in its tail.", "The rest of the states lies in shells that aren't named, such as most elements' outer s, or in no orbital, as between the atoms. Most metals' empty p shells aren't projected on, so their neighbours' counts and shares take in part of that weight."], "structure": {"cell": {"a": 3.823, "c": 29.284}, "sites": [["Mg", "4e", 0, 0, 0.152], ["Cu", "4d", 0, 0.5, 0.25], ["Cu", "8g", 0, 0.5, 0.0532], ["As", "2a", 0, 0, 0], ["As", "4e", 0, 0, 0.3022], ["As", "4e", 0, 0, 0.3952]], "relaxed_in": "r²SCAN", "starting_structure": "a guess, made by putting other elements into a structure that a learned potential had relaxed, and scaling its cell"}, "values": {"filled_shells": {"Cu 3d": {"electrons_per_atom": 9.7, "centre_eV": -3.3, "lower_mark_eV": -4.6, "upper_mark_eV": -2.0}, "As 4s": {"electrons_per_atom": 1.8, "centre_eV": -11.5, "lower_mark_eV": -13.1, "upper_mark_eV": -4.3}, "As 4p": {"electrons_per_atom": 4.2, "centre_eV": -3.96, "lower_mark_eV": -6.5, "upper_mark_eV": -0.8}}, "states_at_the_fermi_level_per_eV_per_atom": 0.3, "mean_states_per_eV_per_atom_in_ranges_from_the_fermi_level": {"−1.5 to 0 eV": 0.46, "−0.3 to 0 eV": 0.32, "0 to 0.3 eV": 0.3, "0 to 1.5 eV": 0.29}, "shares_at_the_fermi_level_percent": {"As 4p": 59, "Cu 3d": 20, "As 4s": 5, "the rest": 16}, "states_at_the_fermi_level_per_eV_per_atom_of_its_element": {"Cu 3d": 0.13, "As 4s": 0.04, "As 4p": 0.46}}, "ground_state": {"method": "r²SCAN", "program": "our DFT code", "energy_above_hull_meV_per_atom": 160, "magnetic_order": "none"}, "notes_on_the_results": {"notes": ["Within 1.5 eV of the Fermi level the density of states, per eV and atom and averaged over about 0.1 eV, is highest (0.70) at the lower end of that range. Within 1.5 eV of the Fermi level it is lowest (0.18) at the upper end of that range."]}, "run_times": {"this_property": ["Our DFT code, r²SCAN single point with density of states (13 atoms, 9×9×9 k-mesh, 17×17×17 k-mesh for the density of states): 2.2 min on 16 vCPUs (Intel Xeon)."]}}